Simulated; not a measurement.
{"series": "Pairs of N on a site of O with a defect on a site of Hf in polar Hf0.5Zr0.5O2 with its cations ordered, at the charge +1", "what_changes": "the partner", "about": "These values are gathered from the members' own records, and the series may have further members that aren't given here. A pair of members is compared in the methods that have both. The methods disagree on it if two put it in opposite orders, each by more than any stated margin, and it's otherwise too close to tell if one is within that margin. Signs are counted likewise. A percentage is null where the mean size is within the margin. Agreement between methods doesn't show that they're right.", "quantities": [{"quantity": "the relaxation volume with the Fermi level tied to the conduction band's edge, in Å³", "methods_and_checks": ["Plane-wave PAW DFT, from supercells' stresses, with each method on its own lattice. Against measurements, and as a share of their mean size, HSE06 missed the volumes of 12 dopants in Si, Ge, GaAs and diamond by 20% on average, the pressure shifts of 16 levels in Si, Ge, GaAs and InP by 19%, and the traceless dipoles of 6 defects in Si and diamond by 26%, with every clear sign right. Most of those levels' shifts are largely the band's own. No other host was checked, and so no oxide or nitride."], "members": [{"member": "Al on a site of Hf", "HSE06": 3.5, "DD-r²SCAN": 3.8, "r²SCAN": 4.0}, {"member": "Ga on a site of Hf", "HSE06": 5.3, "DD-r²SCAN": 5.3, "r²SCAN": 5.5}, {"member": "Sc on a site of Hf", "HSE06": 6.3, "DD-r²SCAN": 6.7, "r²SCAN": 6.8}, {"member": "Sr on a site of Hf", "HSE06": 16.5, "DD-r²SCAN": 16.6, "r²SCAN": 17.2}, {"member": "Ti on a site of Hf", "HSE06": 0.7, "DD-r²SCAN": 0.9, "r²SCAN": 1.3}, {"member": "W on a site of Hf", "HSE06": -0.9, "DD-r²SCAN": -0.7, "r²SCAN": -0.3}], "agreement": {"margin": 0.7, "all methods": {"on_each_member's_sign": {"agree": 4, "disagree": 0, "too_close_to_tell": 2}, "on_each_pair's_order": {"agree": 15, "disagree": 0}}, "DD-r²SCAN against HSE06": {"on_each_member's_sign": {"agree": 4, "disagree": 0, "too_close_to_tell": 2}, "on_each_pair's_order": {"agree": 15, "disagree": 0}, "mean_difference": 0.2, "mean_absolute_difference_as_percent_of_the_mean_size": 3.6, "mean_absolute_difference_in_changes_between_members_as_percent_of_their_mean_size": 2.5}, "r²SCAN against HSE06": {"on_each_member's_sign": {"agree": 4, "disagree": 0, "too_close_to_tell": 2}, "on_each_pair's_order": {"agree": 15, "disagree": 0}, "mean_difference": 0.517, "mean_absolute_difference_as_percent_of_the_mean_size": 9.3, "mean_absolute_difference_in_changes_between_members_as_percent_of_their_mean_size": 2.7}}}]}